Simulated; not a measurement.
{"film": "amorphous In–Ga–Zn oxide (In:Ga:Zn = 3:1:1)", "defect": "one added Cl", "series": "Added Cl atoms in amorphous In–Ga–Zn oxide (In:Ga:Zn = 3:1:1), from site to site", "method": "Plane-wave PAW DFT in our DFT code, at the one k-point (¼, ¼, ¼) and at the film's own fixed lattice. r²SCAN found the structures, with the middle of a smooth cutoff at 330 eV in the searches and then at 540 eV. HSE06, DD-PBE0 and HISS are single points at those structures, at 510 eV. DD-PBE0 has 1/ε∞ = 0.26 of exact exchange, by the film's calculated ε∞, and HISS is a double range-separated hybrid. An even number of electrons was relaxed without spin, and then tested for a lower magnetic state in r²SCAN, but not in the hybrids. \"HSE06, relaxed\" is no single point, but has each structure converged again in HSE06. At each charge DFT relaxed starting structures about the site. Where a first round of those gave a form of the wanted sort, with an even number of electrons, a learned potential proposed more. The lowest form of that sort was taken, which needn't be the lowest in the cell. Where hops were searched, it then settled, step by step, into any lower minimum that it reaches with its charge kept, either over less than 0.2 eV or, if that minimum is no hop away, by a way no higher than its lowest hop. The film wasn't annealed about it. Only the ion Cl⁻ was searched, between the film's atoms or in the place of an O that it pushes out. The first starts lay within about 3.5 Å of the chosen O, and were followed wherever they relaxed to. A hop moves the defect by over 1.5 Å, or changes which anions are bonded to each other. It keeps its charge all the way, and in r²SCAN has a barrier back of at least 0.15 eV. Ways on which the charge leaves for a band weren't aimed at, and don't count. A move of under 2.5 Å counts only if the ion both loses a metal and gains one. Changing places with an O was hardly searched. A hop may only cross the void that it's in, and leaving that can take several times as much, so the lowest doesn't show how mobile it is. A hop's barrier is r²SCAN's highest saddle over the start, with no zero-point energy or correction for images. Where it has several, those within 0.1 eV of that one were tested too, and some lower ones, as where its prefactor is large. Its rate adds the waiting time over any of them that lengthens the wait by a quarter or more in some method. An untested one may still be the slowest. A rate is along that one way, and counts no time in any minimum but the start. A hop's end may fall further. A single hop may be undone, so these aren't the activation energies of diffusion. Climbing-image nudged elastic bands (NEBs) ran towards the likeliest neighbouring minima. A saddle was sought at each hump, and any that converged was relaxed down both sides, until saddles, or NEBs with no hump, joined the two ends, or a few rounds had run. The lowest hops found are given, with each sort of end in turn. Rates are from harmonic transition-state theory with quantum modes and no thermal expansion, times Skodje and Truhlar's tunnelling factor for a parabolic barrier. A prefactor is one saddle's rate divided by exp(−barrier/kT), so it includes the zero-point energy, which the barrier leaves out. Every method's rate has r²SCAN's prefactor, in which any other mode within 15 cm⁻¹ of zero counts as 15. The modes are the whole cell's, at the lower cutoff. Structures and charges are r²SCAN's. A way that was still unjoined after a few rounds of NEBs was dropped, unless those put it under every joined hop, in which case more were run. In, Ga and Zn count as bonded to O, F or N within 2.65, 2.35 and 2.5 Å, and to Cl within 0.35 more. Two anions are bonded within 2.1 Å, or 2.3 with Cl. A metal's count of O leaves out an added O₂. Its bond to O is broken or made if it passes that length by 0.15 Å on both sides.", "film's_making": "The film is modelled by 8 cubic, periodic and stoichiometric cells of 168 atoms, with no surface and no hydrogen of their own. A learned potential cooled each from a melt, at 10 K/ps from 1,900 to 700 K, at no pressure. r²SCAN relaxed the cells to zero pressure, though a cube keeps a shear stress of about 1 GPa, and aged them: it put a vacancy (neutral, and +2) or a proton at each O, or a hydride beside each metal atom, relaxed, undid that and relaxed again, and kept any form that was over 0.04 eV lower with no O–O or metal–metal bond. A wider search can still find lower ones. A sputtered or ALD film isn't made so, and its structure may differ.", "known_errors": "At 14 sites of seven such defects in two compositions, r²SCAN's search was repeated with about twice the starts and paths. Two, of F and Cl in an O's place, found lower starts and hadn't ended. Of the others' 14 lowest barriers, eight stayed within 0.05 eV, and six fell, by 3 to 23%, so a lower hop is often missed. Converged again in cells four times as large, in r²SCAN at the lower cutoff, 13 barriers moved by 0.06 eV (root mean square; 4% of their mean), and one of them by about 20%. Another, which moves 26 atoms, didn't converge there. At the same structures, 94 r²SCAN barriers, none of them O₂'s, differed in VASP by 0.05 eV (root mean square; 4% of their mean), and the oxide ion's by 9%. Against the RPA at the same structures, 131 barriers of F, Cl, N₂ and the oxide ion differed by 8% in r²SCAN, 4% in HSE06, 5% in DD-PBE0 and 14% in HISS (root mean squares, over their mean of 1.3 eV). These defects' prefactors weren't tested, and nor was the harmonic approximation.", "lab_check": "We know of no measured barrier or rate that is surely this defect's, so these values are unchecked.", "cell": {"atoms": "In42 Ga14 Zn14 O98", "side_Å": 13.01, "film's_density_g/cm³": 6.27}, "site": "cell 4, site 144, an O that was chosen at random, apart from its cell's others", "charges": [{"charge": "−1", "start": {"it_is": "a chloride ion", "its_anions": [{"atom": "Cl", "its_metals_(and_how_many_O_each_has)": "In at 2.62 Å (5 O), In at 2.80 Å (5 O)", "Bader_charge_e": -0.69}]}, "search": "21 relaxations at neighbouring places, 36 NEBs and 12 saddles, some of which may be the same", "hops": [{"hop": "Cl moves to another place", "its_move_Å": 4.37, "its_metals": {"kept": "none", "lost": "In2", "gained": "In5"}, "saddles_on_the_way": 1, "film's_change": {"furthest_move": "Cl by 4.37 Å", "move_over_0.5_Å": "1 Cl and 2 O", "bonds_broken": "1 In–O", "bonds_made": "1 In–O"}, "saddle": {"its_unstable_mode_moves_most": "Cl", "its_anions": [{"atom": "Cl", "its_metals_(and_how_many_O_each_has)": "In at 2.60 Å (5 O), In at 2.75 Å (6 O)", "Bader_charge_e": -0.69}], "atoms_within_3.5_Å_of_the_moving_Cl_xyz": "Cl 0.00 0.00 0.00; In -0.09 2.55 0.54; O 1.79 1.73 0.98; O 0.53 -2.41 -1.10; In -2.55 0.54 -0.88; Ga -1.16 -2.48 -0.48; O -2.01 1.82 0.74; Zn 1.86 -2.19 0.35; O -2.58 -1.39 -0.09; Zn 1.76 0.39 2.32; O -1.29 -0.48 -2.72; O 1.63 -1.59 2.35; In 0.75 -1.39 -2.92; O 2.18 0.22 -2.58"}, "end": {"it_is": "a chloride ion", "its_anions": [{"atom": "Cl", "its_metals_(and_how_many_O_each_has)": "In at 2.54 Å (5 O), In at 2.55 Å (5 O), In at 2.82 Å (5 O), In at 2.93 Å (6 O), In at 3.00 Å (6 O)", "Bader_charge_e": -0.66}]}, "end_over_the_start_eV": {"r²SCAN": 0.59, "HSE06": 0.58, "DD-PBE0": 0.58, "HISS": 0.6, "HSE06, relaxed": 0.59}, "barrier_eV": {"r²SCAN": 1.32, "HSE06": 1.25, "DD-PBE0": 1.25, "HISS": 1.22, "HSE06, relaxed": 1.26}, "barrier's_range_across_methods": {"eV": 0.1, "percent_of_their_mean": 8}, "notes": ["It has no rates, as the start or the saddle has another imaginary mode, or the saddle none."]}, {"hop": "Cl moves to another place", "its_move_Å": 2.55, "its_metals": {"kept": "none", "lost": "In2", "gained": "In2Ga"}, "saddles_on_the_way": 1, "film's_change": {"furthest_move": "Cl by 2.55 Å", "move_over_0.5_Å": "1 Cl and 3 O", "bonds_broken": "2 In–O and 1 Zn–O", "bonds_made": "1 In–O"}, "saddle": {"its_unstable_mode_moves_most": "O", "its_anions": [{"atom": "Cl", "its_metals_(and_how_many_O_each_has)": "Ga at 2.40 Å (4 O), In at 2.44 Å (5 O), In at 2.63 Å (5 O)", "Bader_charge_e": -0.61}], "moving_O's_metals": "Ga at 1.76 Å (4 O), Ga at 1.85 Å (4 O)", "atoms_within_3.5_Å_of_the_moving_O_xyz": "O 0.00 0.00 0.00; Ga -1.62 0.67 0.12; Ga 0.40 -1.80 0.20; Cl 2.26 -0.51 1.03; O -1.03 -2.27 -0.93; O -1.20 2.03 1.50; In 0.97 1.45 2.22; O -1.67 1.93 -1.24; O 1.73 2.38 0.48; O -3.09 -0.42 0.14; O -0.12 -2.52 1.84; In 0.03 1.98 -2.49; O 1.77 -2.52 -0.84; In -0.54 -1.81 -2.85", "imaginary_wavenumber_cm⁻¹": 146}, "end": {"it_is": "a chloride ion", "its_anions": [{"atom": "Cl", "its_metals_(and_how_many_O_each_has)": "Ga at 2.30 Å (4 O), In at 2.53 Å (5 O), In at 2.55 Å (5 O)", "Bader_charge_e": -0.61}]}, "end_over_the_start_eV": {"r²SCAN": 1.97, "HSE06": 1.97, "DD-PBE0": 1.98, "HISS": 2.08, "HSE06, relaxed": 1.97}, "barrier_eV": {"r²SCAN": 2.53, "HSE06": 2.5, "DD-PBE0": 2.51, "HISS": 2.61, "HSE06, relaxed": 2.49}, "barrier's_range_across_methods": {"eV": 0.12, "percent_of_their_mean": 5}, "zero-point_change_eV": 0.01, "rates": {"100 °C": {"prefactor_THz": 2.4, "log10_of_the_rate_per_second": {"r²SCAN": -21.8, "HSE06": -21.4, "DD-PBE0": -21.5, "HISS": -22.9, "HSE06, relaxed": -21.3}, "range_in_decades": 1.6}, "250 °C": {"prefactor_THz": 2.6, "log10_of_the_rate_per_second": {"r²SCAN": -12.0, "HSE06": -11.7, "DD-PBE0": -11.8, "HISS": -12.7, "HSE06, relaxed": -11.6}, "range_in_decades": 1.1}, "400 °C": {"prefactor_THz": 2.6, "log10_of_the_rate_per_second": {"r²SCAN": -6.5, "HSE06": -6.3, "DD-PBE0": -6.4, "HISS": -7.1, "HSE06, relaxed": -6.3}, "range_in_decades": 0.9}}}], "barriers_of_the_other_hops_that_were_found,_in_r²SCAN_at_the_lower_cutoff_eV": [2.78, 2.87]}], "note_on_the_runs": "A run of rough relaxations has up to four, with the time of all and the steps of the longest.", "run_times": ["rough r²SCAN relaxations of a search, in our DFT code, 6 runs (169 atoms): 631 to 1,499 s each on 4 vCPUs (AMD EPYC, Intel Xeon).", "rough r²SCAN bands, with their saddles and descents, in our DFT code, 36 runs (169 atoms): 438 to 9,610 s each on 4 vCPUs (AMD EPYC, Intel Xeon).", "r²SCAN saddle search and single point, in our DFT code, 2 runs (169 atoms): 275 to 292 s each on 8 vCPUs (AMD EPYC, Intel Xeon).", "single points in HSE06, DD-PBE0, HISS, with the search for lower states, in our DFT code, 4 runs (169 atoms): 44 to 48 s each on one H100.", "HSE06 saddle search and single point, in our DFT code, 2 runs (169 atoms): 33 to 35 s each on one H100.", "r²SCAN relaxation and single point, in our DFT code, 2 runs (169 atoms): 253 to 284 s each on 8 vCPUs (AMD EPYC).", "HSE06 relaxation and single point, in our DFT code, 2 runs (169 atoms): 45 to 56 s each on one H100.", "the whole cell's rough r²SCAN force constants, by finite differences, in our DFT code, 3 runs (169 atoms): 192 to 230 s each on one H100."]}